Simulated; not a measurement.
{"material": "R-3c FeBO₃(10-14) on P312 SrGeTeO₆(11-22)", "family": "junctions of semiconductors and insulators", "design": {"substrate": "SrGeTeO6", "film": "FeBO3", "fit": 1}, "method": "One abrupt interface between two stoichiometric slabs in vacuum, at 0 K, with the film strained to the substrate. Indices are on the axes of each space group's standard setting. Each crystal was relaxed beforehand in r²SCAN+rVV10 in VASP. The learned potential PET-MAD ranked its faces and endings, and with D3 chose the arrangement, and but for magnetic metals and some other magnets set the film's thinning and inner displacements and each slab's far face, which DFT holds as they are. r²SCAN+rVV10 in our DFT code (PAW, 480 eV, dipole correction) relaxed up to 6 Å on each side of the interface, and the same atoms of each slab alone, for up to three pairs of endings. The values are those of the pair with the highest work of separation less the cost of its two cuts, which is the potential's less what the bare slabs gain in DFT. Band edges are those of the unstrained bulk crystals in HSE06, plus any spin–orbit shift from r²SCAN in VASP, lined up by the atoms' potentials in each slab's middle, and followed to the interface along any field there.", "check_against_measurements": {"summary": "The valence offsets were compared with published measurements on 103 pairs, whatever face was measured, and the conduction offsets on 40, many of them derived from measured gaps. They were 0.91 and 0.93 eV off (root mean square). Half of the valence offsets were within 0.38 eV, but 19 missed by over 1 eV, and the worst by 3.9 eV. Sorted afterwards, those with a face that is said to be made neutral by a partly filled plane, or with a warning of a field, did no better than predicting no change, and those with a gap of over 6 eV were about 1.2 eV off. The work and the dipole are unchecked. About a fifth of the library was added after this comparison: most of its magnets, ordered alloys and semimetals, every crystal of over 24 atoms, and those with Pr, Nd or a noble gas.", "properties": {"valence offset": {"bar": "missed, with a mean error in a change of 0.92 eV, against a bar of 0.35 and 1.76 for predicting no change", "least_change_taken_as_resolved": "0.95 eV"}, "conduction offset": {"bar": "missed, with a mean error in a change of 0.70 eV, against a bar of 0.35 and 1.42 for predicting no change", "least_change_taken_as_resolved": "0.95 eV"}}}, "known_limit": "Our DFT code often warns that a k-mesh, which is shifted off Γ, lacks the crystal's symmetry. For 107 bulk crystals with that warning, the HSE06 gaps were within 0.1 eV of VASP's. Its effect on the slabs is untested.", "warnings": ["HSE06 can miss a magnet's gap by over 1 eV. It makes those of iron(III)'s and chromium(III)'s oxides too wide, and those of manganese(II)'s compounds too narrow.", "Nothing tests how far the two crystals would react in time, or whether this interface could be grown. Other faces, endings or oxygen contents can give very different values."], "caution": "Some of these results are doubtful; see the notes after them.", "substrate": {"formula": "SrGeTeO6", "space_group": "P312", "lattice_lengths_A": [5.067, 5.067, 5.397], "face": "(11-22)", "cells_in_the_ending": 1, "outer_planes_before_relaxing": "O, O₂ at 0.8 Å, SrGeTe at 1.2 Å, O₃ at 1.7 Å (the cut goes through a plane of O₃, and leaves it partly filled, with O)", "on_the_relaxed_bare_face": "each element's outermost atom lies at a depth of 0.0 Å for O, 1.1 Å for Sr, 1.2 Å for Te and 1.3 Å for Ge", "hse06_gap_eV": 5.25, "r2scan_rvv10_gap_without_spin_orbit_coupling_eV": 4.07, "spin_orbit_coupling_included": true, "bare_ionisation_energy_eV": 8.59, "bare_electron_affinity_eV": 3.35}, "film": {"formula": "FeBO3", "space_group": "R-3c", "lattice_lengths_A": [4.614, 4.614, 14.378], "face": "(10-14)", "cells_in_the_ending": 1, "outer_planes_before_relaxing": "O₂, Fe₂B₂O₂ at 0.8 Å, O₂ at 1.6 Å, O₂ at 2.7 Å", "on_the_relaxed_bare_face": "each element's outermost atom lies at a depth of 0.0 Å for O, 0.7 Å for B and 0.9 Å for Fe", "space_group_note": "The group is that without the spins. The cell was relaxed in a magnetic order of lower symmetry.", "note": "The lattice lengths are the unstrained crystal's, and the bare levels the strained film's.", "hse06_gap_eV": 3.73, "r2scan_rvv10_gap_without_spin_orbit_coupling_eV": 1.78, "spin_orbit_coupling_included": false, "bare_ionisation_energy_eV": 8.42, "bare_electron_affinity_eV": 4.69}, "fit": "2 cells of FeBO₃(10-14) on 1 of SrGeTeO₆(11-22), with [20-2-1] along [11-2-3], in 65.0 Å² and 230 atoms; the film is strained by +3.3% and −4.9% in the plane and +0.5% along its normal", "values": {"valence_offset_eV": 0.58, "conduction_offset_eV": -0.94, "work_of_separation_J_per_m2": 0.94, "shortest_distance_across_A": 1.87, "interface_dipole_eV": 0.41, "alignment": "straddling (type I), with the lower conduction edge in FeBO₃ and the higher valence edge in FeBO₃"}, "standard_errors": {}, "definitions": {"valence_offset_eV": "The film's valence edge less the substrate's.", "conduction_offset_eV": "The film's conduction edge less the substrate's.", "work_of_separation_J_per_m2": "The energy to part the interface into two relaxed slabs, with the film still strained.", "shortest_distance_across_A": "The shortest distance between an atom of the substrate and one of the film.", "interface_dipole_eV": "How far joining raises the film's levels against the substrate's, from where a common vacuum level puts them."}, "search": ["the learned potential PET-MAD, with D3's dispersion, relaxed 32 placings, and has a work of separation of 0.91 J/m² for this one", "SrGeTeO₆ ends, before relaxing and in one cell of its face, in O, O₂ at 0.8 Å, SrGeTe at 1.2 Å, O₃ at 1.7 Å (the cut goes through a plane of O₃, and leaves it partly filled, with O)", "FeBO₃ ends, before relaxing and in one cell of its face, in O₂, Fe₂B₂O₂ at 0.8 Å, O₂ at 1.6 Å, O₂ at 2.7 Å", "the potential has no spin, and was given Ga in place of Fe"], "other_endings": [], "bonding": "shortest distance across 1.87 Å (Fe–O, the film's atom first); contacts within 1.17 times their covalent radii and 0.7 Å of both atoms' shortest: Fe–O 4.6 per nm² at 1.87–2.02 Å, O–Ge 1.5 per nm² at 1.89 Å, O–Te 1.5 per nm² at 2.05 Å, O–Sr 1.5 per nm² at 2.39 Å", "magnetism": ["bulk FeBO₃ is antiferromagnetic, with 4.1 µB on Fe, which came lowest from 6 collinear starts in VASP's r²SCAN before it was relaxed, by 56 meV for each magnetic atom; longer and non-collinear orders weren't tried, and the real crystal's may differ", "in our DFT code's spheres, which differ from VASP's, its magnetic atoms nearest the interface have 3.8 µB on Fe, against 3.7 µB on Fe at the bare face; inside the slab they have 3.8 to 3.9 µB on Fe", "FeBO₃'s cells are counted as magnetic ones, and its slab's moments needn't cancel", "with spins started as in the bulk, the joined cell has 0.0 µB, and its parts 0.0"], "moments_of_the_structures_atoms_bohr_magnetons": [0.0, 0.0, 0.0, 0.0, -0.0, 0.0, 0.0, 0.0, 0.0, -0.0, -0.0, 0.0, 0.0, 0.0, 0.0, 0.0, -0.0, 0.0, 0.0, 0.0, -0.0, -0.0, -0.0, 0.0, 0.0, -0.0, 0.0, -0.0, 0.0, 0.0, -0.0, 0.0, 0.0, 0.0, -0.0, 0.0, -0.0, 0.0, -0.0, 0.0, 0.0, -0.0, -0.0, -0.0, 0.0, 0.0, -0.0, -0.0, 0.0, -0.0, -0.0, 0.0, -0.0, 0.0, -0.0, -0.0, -0.0, 0.0, 0.0, 0.0, -0.0, 0.0, 0.0, -0.0, -0.0, -0.0, -0.0, 0.0, 0.0, 0.0, -0.0, 0.0, 0.0, 0.0, -0.0, 0.0, -0.0, 0.0, 0.01, 0.01, 0.0, -0.0, -0.01, -0.0, 0.0, 0.0, 0.0, 0.15, 0.1, -0.17, -0.12, 0.12, 3.69, -3.69, 0.0, -0.0, -0.02, 0.02, 0.01, -0.01, 0.02, -0.02, 3.82, -3.82, -0.0, 0.0, -0.0, 0.0, -0.0, 0.0, -0.01, 0.01, 3.85, -3.86, 0.0, -0.0, -0.0, -0.0, -0.01, 0.01, -0.01, 0.01, 3.85, -3.87, 0.0, -0.0, -0.0, -0.0, -0.01, 0.01, -0.01, 0.01, 3.86, -3.86, 0.0, 0.0, -0.0, -0.0, -0.0, 0.01, -0.0, 0.01, 3.85, -3.87, -0.0, 0.0, -0.0, 0.0, -0.02, -0.06, -0.02, -0.01, 3.84, -3.76, 0.0, 0.0, 0.03, -0.03, -0.06, 0.09, -0.12, 0.12, 3.69, -3.69, 0.0, -0.0, -0.02, 0.02, 0.01, -0.01, 0.02, -0.02, 3.82, -3.82, -0.0, 0.0, -0.0, 0.0, -0.0, 0.0, -0.01, 0.01, 3.85, -3.86, 0.0, -0.0, -0.0, -0.0, -0.01, 0.01, -0.01, 0.01, 3.85, -3.87, 0.0, -0.0, -0.0, -0.0, -0.01, 0.01, -0.01, 0.01, 3.86, -3.87, 0.0, 0.0, -0.0, -0.0, -0.0, 0.02, 0.0, 0.02, 3.85, -3.86, -0.0, -0.0, 0.01, -0.0, -0.07, 0.0, -0.05, 0.0, 3.8, -3.78, -0.0, 0.0, -0.02, -0.01, -0.05, 0.12], "structure": {"cell_A": [[7.403, 0.0, 0.0], [0.0, 8.777, 0.0], [0.0, 0.0, 50.4]], "symbols": "O O O Sr Ge Te O O O O O O Sr Ge Te O O O O O O Sr Ge Te O O O O O O Sr Ge Te O O O O O O Sr Ge Te O O O O O O Sr Ge Te O O O O O O Sr Ge Te O O O O O O Sr Ge Te O O O O O O Sr Ge Te O O O O O O Sr Ge Te O O O O O Fe Fe B B O O O O O O Fe Fe B B O O O O O O Fe Fe B B O O O O O O Fe Fe B B O O O O O O Fe Fe B B O O O O O O Fe Fe B B O O O O O O Fe Fe B B O O O O O O Fe Fe B B O O O O O O Fe Fe B B O O O O O O Fe Fe B B O O O O O O Fe Fe B B O O O O O O Fe Fe B B O O O O O O Fe Fe B B O O O O O O Fe Fe B B O O O O", "substrate_atoms": 90, "positions_from_the_learned_potential_A": [[4.41, 4.32, 6.68], [6.33, 6.31, 7.32], [6.32, 2.38, 7.43], [0.63, 4.13, 7.81], [4.76, 2.91, 7.94], [4.67, 5.77, 7.9], [2.88, 2.71, 8.08], [2.76, 6.02, 8.08], [2.39, 8.75, 8.37], [5.09, 4.36, 9.11], [4.69, 1.59, 9.32], [4.62, 7.2, 9.21], [6.62, 0.05, 9.2], [2.75, 7.32, 9.53], [2.79, 1.43, 9.56], [0.9, 7.08, 9.89], [0.9, 1.76, 9.89], [0.68, 4.36, 10.21], [3.02, 8.73, 10.78], [2.89, 6.05, 10.93], [2.87, 2.72, 11.01], [4.68, 4.37, 11.52], [1.03, 2.92, 11.4], [1.02, 5.85, 11.39], [6.6, 2.76, 11.81], [6.56, 6.04, 11.84], [6.37, 8.76, 12.04], [1.4, 4.38, 12.58], [1.17, 1.68, 12.83], [1.15, 7.11, 12.85], [3.0, 8.78, 13.25], [6.7, 7.31, 13.25], [6.7, 1.46, 13.25], [4.85, 7.11, 13.65], [4.84, 1.68, 13.66], [4.6, 4.38, 13.92], [7.07, 8.76, 14.42], [6.83, 6.07, 14.68], [6.82, 2.72, 14.69], [1.27, 4.39, 15.09], [4.97, 2.93, 15.09], [4.97, 5.85, 15.09], [3.12, 2.72, 15.49], [3.1, 6.07, 15.51], [2.87, 8.76, 15.76], [5.34, 4.38, 16.27], [5.1, 1.68, 16.52], [5.09, 7.11, 16.54], [6.94, 8.78, 16.94], [3.24, 7.31, 16.94], [3.24, 1.46, 16.94], [1.38, 7.11, 17.34], [1.37, 1.68, 17.36], [1.13, 4.38, 17.61], [3.6, 8.76, 18.12], [3.37, 6.07, 18.37], [3.35, 2.72, 18.39], [5.2, 4.39, 18.79], [1.5, 2.93, 18.79], [1.5, 5.85, 18.79], [7.05, 2.72, 19.19], [7.04, 6.07, 19.2], [6.8, 8.76, 19.46], [1.85, 4.37, 19.97], [1.65, 1.63, 20.17], [1.61, 7.16, 20.22], [3.46, 0.01, 20.65], [7.18, 7.31, 20.64], [7.18, 1.48, 20.62], [5.31, 7.13, 21.1], [5.27, 1.72, 20.97], [5.04, 4.37, 21.28], [0.16, 8.76, 21.8], [7.32, 6.11, 22.13], [7.31, 2.77, 22.03], [1.4, 4.33, 23.37], [5.41, 2.94, 22.42], [5.43, 5.81, 22.52], [3.54, 2.75, 23.14], [3.52, 5.88, 22.98], [3.27, 8.6, 23.67], [5.9, 4.32, 23.63], [5.63, 1.62, 23.6], [5.45, 6.98, 24.05], [7.38, 8.68, 24.19], [3.58, 6.99, 24.46], [3.92, 1.47, 24.55], [1.97, 6.4, 25.01], [2.09, 1.71, 25.13], [5.2, 0.47, 25.56], [2.41, 8.62, 43.72], [6.11, 7.14, 43.72], [5.25, 1.39, 42.84], [1.55, 1.21, 42.84], [7.07, 7.81, 43.05], [3.37, 7.95, 43.05], [7.11, 0.41, 43.07], [3.41, 6.57, 43.07], [0.63, 7.16, 42.23], [4.33, 8.59, 42.22], [5.55, 6.36, 41.02], [1.84, 0.62, 41.02], [0.93, 7.85, 40.34], [4.63, 7.9, 40.34], [2.79, 1.29, 40.28], [6.49, 1.3, 40.28], [2.8, 7.04, 40.34], [6.5, 8.72, 40.34], [3.72, 0.63, 39.52], [0.02, 6.36, 39.52], [1.26, 8.55, 38.47], [4.94, 7.21, 38.46], [4.02, 1.3, 37.68], [0.32, 1.3, 37.68], [5.88, 7.87, 37.69], [2.17, 7.89, 37.68], [5.89, 0.46, 37.69], [2.15, 6.53, 37.67], [6.79, 7.21, 36.89], [3.1, 8.56, 36.9], [4.32, 6.36, 35.78], [0.61, 0.62, 35.77], [7.09, 7.88, 35.0], [3.39, 7.88, 34.99], [1.54, 1.29, 35.0], [5.24, 1.31, 34.99], [1.55, 7.04, 35.01], [5.22, 8.72, 34.99], [2.46, 0.63, 34.21], [6.17, 6.36, 34.21], [7.39, 8.55, 33.1], [3.68, 7.21, 33.09], [2.76, 1.3, 32.31], [6.46, 1.3, 32.31], [4.61, 7.87, 32.31], [0.91, 7.89, 32.31], [4.62, 0.46, 32.32], [0.89, 6.53, 32.3], [5.53, 7.21, 31.52], [1.84, 8.56, 31.53], [3.05, 6.35, 30.47], [6.78, 0.64, 30.48], [5.85, 7.89, 29.74], [2.11, 7.88, 29.69], [0.3, 1.3, 29.7], [3.98, 1.31, 29.69], [0.28, 7.03, 29.65], [3.99, 8.73, 29.71], [1.24, 0.66, 28.95], [4.9, 6.37, 28.93], [6.15, 8.52, 27.94], [2.41, 7.1, 27.87], [1.56, 1.3, 27.03], [5.39, 1.32, 27.19], [3.29, 7.83, 27.12], [7.06, 7.88, 27.12], [3.29, 0.38, 27.15], [6.94, 6.53, 26.87], [4.17, 7.11, 26.26], [0.63, 8.54, 26.47], [2.41, 4.23, 43.72], [6.11, 2.76, 43.72], [5.25, 5.77, 42.84], [1.55, 5.59, 42.84], [7.07, 3.42, 43.05], [3.37, 3.56, 43.05], [7.11, 4.8, 43.07], [3.41, 2.18, 43.07], [0.63, 2.78, 42.23], [4.33, 4.21, 42.22], [5.55, 1.97, 41.02], [1.84, 5.01, 41.02], [0.93, 3.46, 40.34], [4.63, 3.52, 40.34], [2.79, 5.68, 40.28], [6.49, 5.69, 40.28], [2.8, 2.65, 40.34], [6.5, 4.33, 40.34], [3.72, 5.02, 39.52], [0.02, 1.97, 39.52], [1.26, 4.16, 38.47], [4.94, 2.82, 38.46], [4.02, 5.69, 37.68], [0.32, 5.69, 37.68], [5.88, 3.48, 37.69], [2.17, 3.5, 37.68], [5.89, 4.85, 37.69], [2.15, 2.14, 37.67], [6.79, 2.83, 36.89], [3.1, 4.17, 36.9], [4.32, 1.97, 35.78], [0.61, 5.01, 35.77], [7.09, 3.49, 35.0], [3.39, 3.49, 34.99], [1.54, 5.68, 35.0], [5.24, 5.7, 34.99], [1.55, 2.65, 35.01], [5.22, 4.33, 34.99], [2.46, 5.02, 34.21], [6.17, 1.97, 34.21], [7.39, 4.16, 33.1], [3.68, 2.82, 33.09], [2.76, 5.69, 32.31], [6.46, 5.69, 32.31], [4.61, 3.48, 32.31], [0.91, 3.5, 32.31], [4.62, 4.85, 32.32], [0.89, 2.14, 32.3], [5.53, 2.83, 31.52], [1.84, 4.17, 31.53], [3.06, 1.99, 30.44], [6.76, 5.02, 30.42], [5.86, 3.51, 29.67], [2.13, 3.51, 29.63], [0.3, 5.67, 29.63], [3.96, 5.69, 29.69], [0.27, 2.66, 29.63], [3.98, 4.34, 29.63], [1.2, 5.0, 28.84], [4.92, 1.98, 28.91], [6.14, 4.14, 27.69], [2.48, 2.84, 27.75], [1.52, 5.73, 26.81], [5.21, 5.72, 27.18], [3.4, 3.46, 26.93], [7.13, 3.56, 26.89], [3.47, 4.8, 26.86], [7.13, 2.18, 26.9], [4.33, 2.73, 26.16], [0.63, 4.23, 26.13]], "relaxed_positions_A": [[4.41, 4.32, 6.68], [6.33, 6.31, 7.32], [6.32, 2.38, 7.43], [0.63, 4.13, 7.81], [4.76, 2.91, 7.94], [4.67, 5.77, 7.9], [2.88, 2.71, 8.08], [2.76, 6.02, 8.08], [2.39, 8.75, 8.37], [5.09, 4.36, 9.11], [4.69, 1.59, 9.32], [4.62, 7.2, 9.21], [6.62, 0.05, 9.2], [2.75, 7.32, 9.53], [2.79, 1.43, 9.56], [0.9, 7.08, 9.89], [0.9, 1.76, 9.89], [0.68, 4.36, 10.21], [3.02, 8.73, 10.78], [2.89, 6.05, 10.93], [2.87, 2.72, 11.01], [4.68, 4.37, 11.52], [1.03, 2.92, 11.4], [1.02, 5.85, 11.39], [6.6, 2.76, 11.81], [6.56, 6.04, 11.84], [6.37, 8.76, 12.04], [1.4, 4.38, 12.58], [1.17, 1.68, 12.83], [1.15, 7.11, 12.85], [3.0, 8.78, 13.25], [6.7, 7.31, 13.25], [6.7, 1.46, 13.25], [4.85, 7.11, 13.65], [4.84, 1.68, 13.66], [4.6, 4.38, 13.92], [7.07, 8.76, 14.42], [6.83, 6.07, 14.68], [6.82, 2.72, 14.69], [1.27, 4.39, 15.09], [4.97, 2.93, 15.09], [4.97, 5.85, 15.09], [3.12, 2.72, 15.49], [3.1, 6.07, 15.51], [2.87, 8.76, 15.76], [5.34, 4.38, 16.27], [5.1, 1.68, 16.52], [5.09, 7.11, 16.54], [6.94, 8.78, 16.94], [3.24, 7.31, 16.94], [3.24, 1.46, 16.94], [1.38, 7.11, 17.34], [1.37, 1.68, 17.36], [1.13, 4.38, 17.61], [3.6, 8.76, 18.12], [3.37, 6.07, 18.37], [3.35, 2.72, 18.39], [5.2, 4.39, 18.79], [1.5, 2.93, 18.79], [1.5, 5.85, 18.79], [7.05, 2.72, 19.19], [7.04, 6.07, 19.2], [6.8, 8.76, 19.46], [1.85, 4.37, 19.98], [1.64, 1.64, 20.18], [1.61, 7.15, 20.22], [3.46, 0.0, 20.63], [7.18, 7.31, 20.62], [7.18, 1.48, 20.61], [5.32, 7.13, 21.09], [5.28, 1.71, 20.99], [5.05, 4.38, 21.27], [0.16, 8.77, 21.79], [7.32, 6.11, 22.11], [7.32, 2.76, 22.02], [1.47, 4.37, 23.14], [5.43, 2.95, 22.41], [5.44, 5.82, 22.49], [3.54, 2.74, 23.1], [3.54, 5.91, 22.93], [3.3, 8.63, 23.6], [5.89, 4.34, 23.61], [5.65, 1.66, 23.65], [5.47, 6.99, 24.02], [7.38, 8.71, 24.18], [3.6, 7.02, 24.41], [3.91, 1.48, 24.51], [1.98, 6.41, 24.94], [2.11, 1.63, 25.12], [5.14, 0.43, 25.53], [2.44, 8.57, 43.84], [6.14, 7.1, 43.84], [5.28, 1.34, 42.96], [1.58, 1.16, 42.96], [7.09, 7.76, 43.17], [3.39, 7.9, 43.17], [7.14, 0.36, 43.2], [3.44, 6.52, 43.19], [0.66, 7.12, 42.35], [4.36, 8.55, 42.35], [5.57, 6.32, 41.15], [1.87, 0.57, 41.15], [0.96, 7.81, 40.46], [4.66, 7.86, 40.46], [2.82, 1.25, 40.41], [6.52, 1.25, 40.41], [2.83, 6.99, 40.46], [6.53, 8.67, 40.47], [3.75, 0.58, 39.65], [0.05, 6.31, 39.65], [1.28, 8.5, 38.59], [4.97, 7.16, 38.58], [4.05, 1.25, 37.81], [0.35, 1.25, 37.8], [5.91, 7.82, 37.81], [2.2, 7.84, 37.8], [5.92, 0.41, 37.82], [2.18, 6.48, 37.8], [6.82, 7.17, 37.02], [3.13, 8.51, 37.02], [4.35, 6.31, 35.91], [0.64, 0.58, 35.9], [7.12, 7.83, 35.12], [3.42, 7.83, 35.12], [1.57, 1.24, 35.12], [5.27, 1.26, 35.12], [1.58, 6.99, 35.13], [5.25, 8.67, 35.11], [2.49, 0.58, 34.33], [6.2, 6.31, 34.34], [7.42, 8.5, 33.22], [3.71, 7.16, 33.21], [2.78, 1.25, 32.43], [6.49, 1.25, 32.43], [4.64, 7.82, 32.44], [0.94, 7.84, 32.43], [4.65, 0.41, 32.44], [0.92, 6.48, 32.42], [5.56, 7.17, 31.64], [1.87, 8.51, 31.65], [3.09, 6.29, 30.55], [6.82, 0.6, 30.56], [5.87, 7.85, 29.81], [2.14, 7.83, 29.74], [0.32, 1.26, 29.76], [3.99, 1.25, 29.78], [0.3, 7.0, 29.72], [4.01, 8.67, 29.81], [1.24, 0.62, 28.99], [4.9, 6.31, 28.96], [6.17, 8.45, 27.96], [2.43, 7.06, 27.89], [1.57, 1.27, 27.03], [5.33, 1.24, 27.21], [3.29, 7.79, 27.13], [7.07, 7.81, 27.14], [3.33, 0.35, 27.24], [6.96, 6.46, 26.9], [4.13, 7.1, 26.23], [0.63, 8.47, 26.47], [2.44, 4.18, 43.84], [6.14, 2.71, 43.84], [5.28, 5.73, 42.96], [1.58, 5.55, 42.96], [7.09, 3.38, 43.17], [3.39, 3.51, 43.17], [7.14, 4.75, 43.2], [3.44, 2.14, 43.19], [0.66, 2.73, 42.35], [4.36, 4.16, 42.35], [5.57, 1.93, 41.15], [1.87, 4.96, 41.15], [0.96, 3.42, 40.46], [4.66, 3.47, 40.46], [2.82, 5.63, 40.41], [6.52, 5.64, 40.41], [2.83, 2.6, 40.46], [6.53, 4.28, 40.47], [3.75, 4.97, 39.65], [0.05, 1.92, 39.65], [1.28, 4.12, 38.59], [4.97, 2.77, 38.58], [4.05, 5.64, 37.81], [0.35, 5.64, 37.8], [5.91, 3.43, 37.81], [2.2, 3.46, 37.8], [5.92, 4.8, 37.82], [2.18, 2.09, 37.8], [6.82, 2.78, 37.02], [3.13, 4.12, 37.02], [4.35, 1.92, 35.91], [0.64, 4.96, 35.9], [7.12, 3.45, 35.12], [3.42, 3.44, 35.12], [1.57, 5.63, 35.12], [5.27, 5.65, 35.12], [1.58, 2.6, 35.13], [5.25, 4.29, 35.11], [2.49, 4.97, 34.33], [6.2, 1.93, 34.34], [7.42, 4.12, 33.22], [3.71, 2.77, 33.21], [2.78, 5.64, 32.43], [6.49, 5.64, 32.43], [4.64, 3.43, 32.44], [0.94, 3.46, 32.43], [4.65, 4.8, 32.44], [0.92, 2.09, 32.42], [5.56, 2.78, 31.64], [1.87, 4.12, 31.65], [3.08, 1.94, 30.54], [6.79, 4.99, 30.51], [5.87, 3.45, 29.74], [2.14, 3.48, 29.68], [0.31, 5.63, 29.7], [3.98, 5.64, 29.75], [0.29, 2.62, 29.71], [4.0, 4.28, 29.69], [1.19, 4.96, 28.9], [4.92, 1.91, 29.0], [6.13, 4.07, 27.71], [2.52, 2.82, 27.77], [1.52, 5.71, 26.71], [5.19, 5.66, 27.18], [3.37, 3.43, 26.89], [7.11, 3.49, 26.89], [3.43, 4.77, 26.81], [7.12, 2.11, 26.91], [4.29, 2.72, 26.09], [0.59, 4.17, 26.13]], "largest_force_eV_per_A": 0.045}, "notes_on_the_results": {"warnings": ["SrGeTeO₆'s bare levels, and so the dipole, are those of its partly filled plane, and may be far from a real surface's. So may the line-up, where the crystals hardly bond.", "The crystals have begun to react or mix, and the values include that. These atoms have lost at least half of their shortest bonds to their own crystal, and are bonded to the other: 1 O of SrGeTeO₆ (from Ge to Fe)."]}, "run_times": ["structure search with the learned potential PET-MAD and D3 (230 atoms): 961 s on 16 vCPUs (AMD EPYC).", "r²SCAN+rVV10 potentials and edges of a bulk crystal in our DFT code, 2 runs (9 to 10 atoms): 5 to 12 s each on 16 vCPUs (AMD EPYC).", "HSE06 band edges of a bulk crystal in our DFT code, 2 runs (9 to 10 atoms): 10 to 19 s each on 16 vCPUs (AMD EPYC).", "r²SCAN+rVV10 relaxation of a slab in our DFT code, 4 runs (90 to 230 atoms): 41 to 3,747 s each on 16 vCPUs (AMD EPYC, Intel Xeon).", "r²SCAN+rVV10 single point of a slab in our DFT code (230 atoms): 750 s on 60 vCPUs (AMD EPYC).", "r²SCAN+rVV10 single point of a slab in our DFT code, 2 runs (90 to 140 atoms): 92 to 186 s each on 16 vCPUs (AMD EPYC, Intel Xeon)."]}